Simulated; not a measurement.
{"material": "Pm-3n Cr₃Si(100) on Ia-3 Lu₂O₃(100)", "family": "metals on semiconductors and insulators", "design": {"substrate": "Lu2O3", "film": "Cr3Si", "fit": 1}, "method": "One abrupt interface between two stoichiometric slabs in vacuum, at 0 K, with the film strained to the substrate. Indices are on the axes of each space group's standard setting. Each crystal was relaxed beforehand in r²SCAN+rVV10 in VASP. The learned potential PET-MAD ranked its faces and endings, and with D3 chose the arrangement, and but for magnetic metals and some other magnets set the film's thinning and inner displacements and each slab's far face, which DFT holds as they are. r²SCAN+rVV10 in our DFT code (PAW, 480 eV, dipole correction) relaxed up to 6 Å on each side of the interface, and the same atoms of each slab alone, for up to three pairs of endings. The values are those of the pair with the highest work of separation less the cost of its two cuts, which is the potential's less what the bare slabs gain in DFT. Band edges are those of the unstrained bulk crystals in HSE06, plus any spin–orbit shift from r²SCAN in VASP, lined up by the atoms' potentials in each slab's middle, and followed to the interface along any field there.", "check_against_measurements": {"summary": "The barriers were compared with published measurements on 249 pairs, whatever face was measured and with a pair's two barriers related by its measured gap, and were 0.45 eV off for electrons and 0.53 for holes (root mean square), with the largest misses on wide gaps. Their differences between two substrates under one metal beat predicting none, though for electrons only narrowly without the gaps of over 5 eV, but those between two metals on one substrate didn't: they were 0.44 eV off against 0.38, though 70% of those measured at 0.2 eV or more had the right sign. The works were compared with those of 62 pairs, mostly from liquid drops on ceramics or glass and then raised by 28% (the median by which the solid metals' calculated surface energies exceed their liquids' measured surface tensions), and were 0.76 J/m² too high on average, most of all on nitrides, SiC and diamond, and their differences were worse than predicting none (1.04 against 0.54 J/m²). The dipole is unchecked. Where two metals' barriers were calculated to differ by 0.65 eV or more, the measured difference was typically a third of that, so a ranking of metals is the calculation's, and may not hold in real contacts. The 25 electron barriers that were calculated at 0.6 eV or less, with 1.5 eV or more for holes, were 0.5 eV too low on average. About a fifth of the library was added after this comparison: most of its magnets, ordered alloys and semimetals, every crystal of over 24 atoms, and those with Pr, Nd or a noble gas. Eleven electron barriers with those metals, seven of them Cr's, were then 0.77 eV off, or 0.43 without Cr on BN, which was 2.2 eV too low. Three more were stopped unfinished.", "properties": {"electron barrier": {"bar": "missed, with an error in a change of substrate of 0.63 eV, against a bar of 0.40 and 1.31 for predicting no change", "least_change_taken_as_resolved": "0.65 eV"}, "hole barrier": {"bar": "missed, with an error in a change of substrate of 0.80 eV, against a bar of 0.40 and 1.71 for predicting no change", "least_change_taken_as_resolved": "0.8 eV"}}, "failed": {"a barrier's change between two metals on one substrate": "an error of 0.44 eV, against a bar of 0.40 and 0.38 for predicting no change", "work of separation": "an error in a change of 1.04 J/m², against a bar of 0.45 and 0.54 for predicting no change"}}, "warnings": ["The 4f electrons of Lu are held in the core, as for a trivalent atom, by pslibrary's PAW files with an added f projector that was set by agreement with VASP.", "Only those faces of Lu₂O₃ that have small cells were tried, so it may have one of lower energy.", "Nothing tests how far the two crystals would react in time, or whether this interface could be grown. Other faces, endings or oxygen contents can give very different values."], "caution": "Some of these results are doubtful; see the notes after them.", "substrate": {"formula": "Lu2O3", "space_group": "Ia-3", "face": "(100)", "cells_in_the_ending": 1, "outer_planes_before_relaxing": "O, Lu₂ at 1.2 Å, Lu₂ at 1.6 Å, O₇ at 2.4 Å (the cut goes through a plane of O₈, and leaves it partly filled, with O)", "on_the_relaxed_bare_face": "each element's outermost atom lies at a depth of 0.0 Å for O and 1.2 Å for Lu", "hse06_gap_eV": 5.72, "r2scan_rvv10_gap_without_spin_orbit_coupling_eV": 4.64, "spin_orbit_coupling_included": true, "bare_ionisation_energy_eV": 5.88, "bare_electron_affinity_eV": 0.16}, "film": {"formula": "Cr3Si", "space_group": "Pm-3n", "face": "(100)", "cells_in_the_ending": 1, "outer_planes_before_relaxing": "Cr, Cr₂Si at 1.1 Å, Cr at 2.2 Å", "on_the_relaxed_bare_face": "each element's outermost atom lies at a depth of 0.0 Å for Cr and 0.8 Å for Si", "note": "The lattice lengths are the unstrained crystal's, and the bare levels the strained film's.", "bare_work_function_eV": 4.16}, "fit": "5 cells of Cr₃Si(100) on 1 of Lu₂O₃(100), with [02-1] along [001], in 104.8 Å² and 280 atoms; the film is strained by +2.5% and +2.5% in the plane and −1.1% along its normal", "values": {"electron_barrier_eV": 1.71, "hole_barrier_eV": 4.0, "work_of_separation_J_per_m2": 2.4, "shortest_distance_across_A": 1.87, "interface_dipole_eV": 2.28}, "standard_errors": {"electron_barrier_eV": 0.1, "hole_barrier_eV": 0.1, "interface_dipole_eV": 0.1}, "definitions": {"electron_barrier_eV": "The substrate's conduction edge less the Fermi level.", "hole_barrier_eV": "The Fermi level less the substrate's valence edge.", "work_of_separation_J_per_m2": "The energy to part the interface into two relaxed slabs, with the film still strained.", "shortest_distance_across_A": "The shortest distance between an atom of the substrate and one of the film.", "interface_dipole_eV": "How far joining raises the film's levels against the substrate's, from where a common vacuum level puts them.", "standard_errors": "Rough allowances for tied endings, a field in a slab, charge in r²SCAN's bands or a semimetal's gap on the k-mesh. They aren't statistical, and leave out the method's own error."}, "search": ["the learned potential PET-MAD, with D3's dispersion, relaxed 128 placings of 4 pairs of endings, and has a work of separation of 2.42 J/m² for this one", "Lu₂O₃ ends, before relaxing and in one cell of its face, in O, Lu₂ at 1.2 Å, Lu₂ at 1.6 Å, O₇ at 2.4 Å (the cut goes through a plane of O₈, and leaves it partly filled, with O)", "Cr₃Si ends, before relaxing and in one cell of its face, in Cr, Cr₂Si at 1.1 Å, Cr at 2.2 Å"], "other_endings": ["in the same DFT with Lu₂O₃ ending in O₂, Lu₂ at 1.2 Å, Lu₂ at 1.6 Å, O₆ at 2.4 Å (the cut goes through a plane of O₈, and leaves it partly filled, with O₂), which ranks 0.53 J/m² behind: electron barrier 1.13 eV, hole barrier 4.58 eV, dipole +0.94 eV and work of separation 1.81 J/m², with a bare ionisation energy of 7.80 eV for Lu₂O₃ and Cr–O nearest across (its joined cell's furthest atom, of O, moved 2.88 Å; less sure, for a field in a slab, states deep in a bare slab's gap, a rearranged joined cell, the start of a reaction or of mixing and an unsettled relaxation)", "in the same DFT with Lu₂O₃ ending in O₂, Lu₂ at 1.2 Å, Lu₂ at 1.6 Å, O₆ at 2.4 Å (the cut goes through a plane of O₈, and leaves it partly filled, with O₂) and Cr₃Si ending in Cr₂Si, Cr at 1.1 Å, Cr₂Si at 2.2 Å, which ranks 0.65 J/m² behind: electron barrier 2.30 eV, hole barrier 3.41 eV, dipole +0.15 eV and work of separation 1.77 J/m², with a bare ionisation energy of 7.80 eV for Lu₂O₃, a bare work function of 4.54 eV for Cr₃Si and Cr–O nearest across (its joined cell's furthest atom, of O, moved 0.73 Å; less sure, for states deep in a bare slab's gap)"], "bonding": "shortest distance across 1.87 Å (Cr–O, the film's atom first); contacts within 1.17 times their covalent radii and 0.7 Å of both atoms' shortest: Cr–O 7.6 per nm² at 1.87–2.30 Å, Cr–Lu 6.7 per nm² at 2.69–3.33 Å, Si–Lu 2.9 per nm² at 2.70–3.08 Å", "structure": {"cell_A": [[10.239, 0.0, 0.0], [0.0, 10.239, 0.0], [0.0, 0.0, 48.0]], "symbols": "O Lu Lu Lu Lu O O O O O O O O O O O Lu Lu Lu Lu Lu Lu Lu Lu O O O O O O O O O O O O Lu Lu Lu Lu Lu Lu Lu Lu O O O O O O O O O O O O Lu Lu Lu Lu Lu Lu Lu Lu O O O O O O O O O O O O Lu Lu Lu Lu Lu Lu Lu Lu O O O O O O O O O O O O Lu Lu Lu Lu Lu Lu Lu Lu O O O O O O O O O O O O Lu Lu Lu Lu Lu Lu Lu Lu O O O O O O O O O O O O Lu Lu Lu Lu Lu Lu Lu Lu O O O O O O O O O O O Lu Lu Lu Lu O Cr Cr Si Cr Cr Cr Si Cr Cr Cr Si Cr Cr Cr Si Cr Cr Cr Si Cr Cr Cr Si Cr Cr Cr Si Cr Cr Cr Si Cr Cr Cr Si Cr Cr Cr Si Cr Cr Cr Si Cr Cr Cr Si Cr Cr Cr Si Cr Cr Cr Si Cr Cr Cr Si Cr Cr Cr Si Cr Cr Cr Si Cr Cr Cr Si Cr Cr Cr Si Cr Cr Cr Si Cr Cr Cr Si Cr Cr Cr Si Cr Cr Cr Si Cr Cr Cr Si Cr Cr Cr Si Cr Cr Cr Si Cr Cr Cr Si Cr Cr Cr Si Cr Cr Cr Si Cr Cr Cr Si Cr", "substrate_atoms": 160, "positions_from_the_learned_potential_A": [[8.64, 6.4, 6.62], [4.77, 7.44, 7.83], [9.75, 7.62, 7.83], [2.53, 0.13, 8.16], [7.92, 5.1, 8.08], [1.36, 8.55, 8.56], [9.25, 3.62, 8.84], [6.37, 6.76, 8.78], [3.85, 1.58, 8.8], [3.63, 6.19, 8.88], [8.79, 9.01, 8.91], [6.96, 0.85, 9.05], [6.46, 4.0, 9.27], [1.24, 1.13, 9.36], [9.1, 6.34, 9.39], [4.07, 9.03, 8.92], [7.63, 7.8, 10.27], [7.76, 2.46, 10.01], [2.67, 2.43, 10.32], [2.55, 7.62, 10.23], [5.29, 0.43, 10.05], [10.12, 4.73, 10.38], [10.18, 9.93, 10.23], [5.22, 5.33, 10.24], [9.19, 1.22, 11.32], [4.03, 3.87, 11.28], [6.14, 9.03, 11.28], [1.13, 6.34, 11.23], [3.58, 1.1, 11.61], [1.57, 9.1, 11.54], [6.69, 6.24, 11.6], [8.69, 4.01, 11.66], [3.88, 6.68, 11.7], [6.37, 1.62, 11.69], [8.98, 8.69, 11.75], [1.26, 3.55, 11.61], [2.58, 5.12, 12.49], [7.64, 0.05, 12.48], [9.9, 2.55, 12.84], [0.33, 7.69, 12.82], [5.44, 7.68, 12.82], [4.82, 2.54, 12.83], [7.67, 5.12, 13.18], [2.56, 10.23, 13.16], [6.35, 3.56, 13.96], [3.89, 8.68, 13.96], [1.23, 1.56, 13.96], [9.01, 6.68, 13.96], [6.68, 9.13, 14.08], [8.68, 1.11, 14.08], [3.56, 4.01, 14.08], [1.56, 6.23, 14.08], [1.11, 9.01, 14.42], [6.23, 6.35, 14.42], [4.01, 1.23, 14.42], [9.13, 3.89, 14.42], [2.56, 2.56, 15.41], [2.56, 7.68, 15.41], [7.68, 7.68, 15.41], [7.68, 2.56, 15.41], [0.0, 5.46, 15.41], [5.12, 9.9, 15.41], [5.12, 4.78, 15.41], [0.0, 0.34, 15.41], [4.01, 6.35, 16.41], [9.13, 9.01, 16.41], [1.11, 3.89, 16.41], [6.23, 1.23, 16.41], [8.68, 6.23, 16.74], [6.68, 4.01, 16.74], [1.56, 1.11, 16.74], [3.56, 9.13, 16.74], [9.01, 1.56, 16.86], [1.23, 6.68, 16.86], [3.89, 3.56, 16.86], [6.35, 8.68, 16.86], [7.68, 0.0, 17.63], [2.56, 5.12, 17.63], [4.78, 7.68, 17.97], [5.46, 2.56, 17.97], [0.34, 2.56, 17.97], [9.9, 7.68, 17.97], [2.56, 0.0, 18.31], [7.68, 5.12, 18.31], [1.23, 8.68, 19.08], [9.01, 3.56, 19.08], [6.35, 6.68, 19.08], [3.89, 1.56, 19.08], [1.56, 4.01, 19.2], [3.56, 6.23, 19.2], [8.68, 9.13, 19.2], [6.68, 1.11, 19.2], [6.23, 3.89, 19.54], [1.11, 1.23, 19.54], [9.13, 6.35, 19.54], [4.01, 9.01, 19.54], [7.68, 7.68, 20.53], [7.68, 2.56, 20.53], [2.56, 2.56, 20.53], [2.56, 7.68, 20.53], [5.12, 0.34, 20.53], [0.0, 4.78, 20.53], [0.0, 9.9, 20.53], [5.12, 5.46, 20.53], [9.13, 1.23, 21.53], [4.01, 3.89, 21.53], [6.23, 9.01, 21.53], [1.11, 6.35, 21.53], [3.56, 1.11, 21.86], [1.56, 9.13, 21.86], [6.68, 6.23, 21.86], [8.68, 4.01, 21.86], [3.89, 6.68, 21.98], [6.35, 1.56, 21.98], [9.01, 8.68, 21.98], [1.23, 3.56, 21.98], [2.56, 5.13, 22.77], [7.66, 0.0, 22.8], [9.91, 2.56, 23.08], [0.33, 7.67, 23.1], [5.39, 7.71, 23.11], [4.82, 2.55, 23.08], [7.7, 5.13, 23.42], [2.59, 10.2, 23.41], [6.41, 3.55, 24.25], [3.84, 8.65, 24.38], [1.27, 1.54, 24.11], [9.01, 6.66, 24.36], [6.6, 9.15, 24.45], [8.64, 1.17, 24.38], [3.61, 4.0, 24.27], [1.54, 6.24, 24.39], [1.08, 9.01, 24.62], [6.24, 6.36, 24.58], [4.1, 1.17, 24.69], [9.2, 3.9, 24.75], [2.64, 2.51, 25.54], [2.43, 7.84, 25.91], [7.58, 7.7, 25.64], [7.72, 2.61, 25.73], [0.1, 5.47, 25.68], [4.95, 9.81, 25.9], [5.14, 4.85, 25.57], [0.01, 0.29, 25.59], [3.86, 6.34, 26.35], [8.98, 9.08, 26.41], [1.34, 3.98, 26.63], [6.25, 1.17, 26.77], [6.72, 4.14, 27.11], [1.55, 1.11, 26.8], [3.32, 9.28, 27.3], [9.0, 1.65, 27.35], [1.12, 6.6, 27.31], [3.98, 3.56, 26.97], [6.34, 8.41, 27.33], [7.7, 10.06, 27.72], [2.84, 5.22, 27.71], [5.35, 2.56, 28.14], [0.63, 2.51, 27.92], [3.63, 1.4, 28.88], [6.05, 1.43, 41.16], [7.19, 3.69, 41.16], [7.64, 9.72, 41.38], [8.67, 1.53, 40.39], [6.64, 10.23, 39.13], [4.55, 1.03, 39.13], [6.62, 2.55, 39.11], [8.67, 1.53, 38.1], [6.1, 1.52, 36.94], [7.14, 3.59, 36.94], [7.64, 9.72, 36.94], [8.67, 1.53, 35.85], [6.61, 10.24, 34.75], [4.58, 1.02, 34.75], [6.62, 2.56, 34.75], [8.68, 1.53, 33.74], [6.11, 1.5, 32.61], [7.15, 3.6, 32.61], [7.65, 9.71, 32.59], [8.69, 1.52, 31.46], [6.61, 0.07, 30.5], [4.66, 0.9, 30.45], [6.65, 2.57, 30.52], [8.66, 1.83, 29.46], [8.1, 5.52, 41.16], [9.23, 7.79, 41.16], [9.69, 3.58, 41.38], [0.48, 5.63, 40.39], [8.68, 4.08, 39.13], [6.6, 5.12, 39.13], [8.67, 6.65, 39.11], [0.47, 5.63, 38.1], [8.15, 5.61, 36.94], [9.18, 7.69, 36.94], [9.69, 3.58, 36.94], [0.48, 5.63, 35.85], [8.66, 4.1, 34.75], [6.62, 5.11, 34.75], [8.67, 6.65, 34.75], [0.47, 5.64, 33.65], [8.15, 5.66, 32.53], [9.18, 7.68, 32.53], [9.67, 3.61, 32.6], [0.45, 5.66, 31.34], [8.69, 4.09, 30.38], [6.62, 5.09, 30.43], [8.62, 6.71, 30.22], [0.61, 6.47, 29.14], [1.96, 3.47, 41.16], [3.09, 5.74, 41.16], [3.55, 1.53, 41.38], [4.57, 3.58, 40.39], [2.54, 2.03, 39.13], [0.46, 3.08, 39.13], [2.52, 4.6, 39.11], [4.57, 3.58, 38.1], [2.0, 3.56, 36.94], [3.04, 5.64, 36.94], [3.55, 1.53, 36.94], [4.57, 3.58, 35.85], [2.52, 2.05, 34.75], [0.48, 3.06, 34.75], [2.52, 4.6, 34.75], [4.56, 3.58, 33.58], [2.01, 3.58, 32.57], [3.02, 5.64, 32.54], [3.54, 1.52, 32.53], [4.55, 3.59, 31.34], [2.49, 2.08, 30.38], [0.54, 3.0, 30.59], [2.47, 4.6, 30.38], [7.38, 5.28, 28.47], [4.0, 7.57, 41.16], [5.14, 9.84, 41.16], [5.59, 5.63, 41.38], [6.62, 7.67, 40.39], [4.59, 6.13, 39.13], [2.51, 7.17, 39.13], [4.57, 8.7, 39.11], [6.62, 7.67, 38.1], [4.05, 7.66, 36.94], [5.09, 9.74, 36.94], [5.6, 5.63, 36.94], [6.62, 7.67, 35.85], [4.57, 6.14, 34.75], [2.53, 7.16, 34.75], [4.57, 8.7, 34.75], [6.62, 7.67, 33.63], [4.06, 7.67, 32.52], [5.07, 9.7, 32.54], [5.59, 5.64, 32.55], [6.62, 7.69, 31.32], [4.55, 6.14, 30.37], [2.53, 7.11, 30.41], [4.56, 8.65, 30.26], [6.54, 7.28, 28.91], [10.15, 9.62, 41.16], [1.04, 1.65, 41.16], [1.5, 7.67, 41.38], [2.53, 9.72, 40.39], [0.49, 8.18, 39.13], [8.65, 9.22, 39.13], [0.48, 0.51, 39.11], [2.52, 9.72, 38.1], [10.2, 9.71, 36.94], [0.99, 1.54, 36.94], [1.5, 7.67, 36.94], [2.52, 9.72, 35.85], [0.47, 8.19, 34.75], [8.67, 9.21, 34.75], [0.48, 0.51, 34.75], [2.53, 9.71, 33.64], [10.2, 9.74, 32.54], [0.99, 1.52, 32.54], [1.5, 7.69, 32.55], [2.53, 9.7, 31.32], [0.43, 8.23, 30.42], [8.66, 9.28, 30.44], [0.5, 0.51, 30.24], [2.81, 9.92, 29.01]], "relaxed_positions_A": [[8.64, 6.4, 6.62], [4.77, 7.44, 7.83], [9.75, 7.62, 7.83], [2.53, 0.13, 8.16], [7.92, 5.1, 8.08], [1.36, 8.55, 8.56], [9.25, 3.62, 8.84], [6.37, 6.76, 8.78], [3.85, 1.58, 8.8], [3.63, 6.19, 8.88], [8.79, 9.01, 8.91], [6.96, 0.85, 9.05], [6.46, 4.0, 9.27], [1.24, 1.13, 9.36], [9.1, 6.34, 9.39], [4.07, 9.03, 8.92], [7.63, 7.8, 10.27], [7.76, 2.46, 10.01], [2.67, 2.43, 10.32], [2.55, 7.62, 10.23], [5.29, 0.43, 10.05], [10.12, 4.73, 10.38], [10.18, 9.93, 10.23], [5.22, 5.33, 10.24], [9.19, 1.22, 11.32], [4.03, 3.87, 11.28], [6.14, 9.03, 11.28], [1.13, 6.34, 11.23], [3.58, 1.1, 11.61], [1.57, 9.1, 11.54], [6.69, 6.24, 11.6], [8.69, 4.01, 11.66], [3.88, 6.68, 11.7], [6.37, 1.62, 11.69], [8.98, 8.69, 11.75], [1.26, 3.55, 11.61], [2.58, 5.12, 12.49], [7.64, 0.05, 12.48], [9.9, 2.55, 12.84], [0.33, 7.69, 12.82], [5.44, 7.68, 12.82], [4.82, 2.54, 12.83], [7.67, 5.12, 13.18], [2.56, 10.23, 13.16], [6.35, 3.56, 13.96], [3.89, 8.68, 13.96], [1.23, 1.56, 13.96], [9.01, 6.68, 13.96], [6.68, 9.13, 14.08], [8.68, 1.11, 14.08], [3.56, 4.01, 14.08], [1.56, 6.23, 14.08], [1.11, 9.01, 14.42], [6.23, 6.35, 14.42], [4.01, 1.23, 14.42], [9.13, 3.89, 14.42], [2.56, 2.56, 15.41], [2.56, 7.68, 15.41], [7.68, 7.68, 15.41], [7.68, 2.56, 15.41], [0.0, 5.46, 15.41], [5.12, 9.9, 15.41], [5.12, 4.78, 15.41], [0.0, 0.34, 15.41], [4.01, 6.35, 16.41], [9.13, 9.01, 16.41], [1.11, 3.89, 16.41], [6.23, 1.23, 16.41], [8.68, 6.23, 16.74], [6.68, 4.01, 16.74], [1.56, 1.11, 16.74], [3.56, 9.13, 16.74], [9.01, 1.56, 16.86], [1.23, 6.68, 16.86], [3.89, 3.56, 16.86], [6.35, 8.68, 16.86], [7.68, 0.0, 17.63], [2.56, 5.12, 17.63], [4.78, 7.68, 17.97], [5.46, 2.56, 17.97], [0.34, 2.56, 17.97], [9.9, 7.68, 17.97], [2.56, 0.0, 18.31], [7.68, 5.12, 18.31], [1.23, 8.68, 19.08], [9.01, 3.56, 19.08], [6.35, 6.68, 19.08], [3.89, 1.56, 19.08], [1.56, 4.01, 19.2], [3.56, 6.23, 19.2], [8.68, 9.13, 19.2], [6.68, 1.11, 19.2], [6.23, 3.89, 19.54], [1.11, 1.23, 19.54], [9.13, 6.35, 19.54], [4.01, 9.01, 19.54], [7.68, 7.68, 20.53], [7.68, 2.56, 20.53], [2.56, 2.56, 20.53], [2.56, 7.68, 20.53], [5.12, 0.34, 20.53], [0.0, 4.78, 20.53], [0.0, 9.9, 20.53], [5.12, 5.46, 20.53], [9.13, 1.23, 21.53], [4.01, 3.89, 21.53], [6.23, 9.01, 21.53], [1.11, 6.35, 21.53], [3.56, 1.11, 21.86], [1.56, 9.13, 21.86], [6.68, 6.23, 21.86], [8.68, 4.01, 21.86], [3.89, 6.68, 21.98], [6.35, 1.56, 21.98], [9.01, 8.68, 21.98], [1.23, 3.56, 21.98], [2.56, 5.13, 22.75], [7.66, -0.0, 22.77], [9.91, 2.56, 23.07], [0.34, 7.68, 23.1], [5.41, 7.7, 23.1], [4.79, 2.54, 23.06], [7.7, 5.13, 23.42], [2.58, 10.2, 23.42], [6.39, 3.56, 24.19], [3.85, 8.65, 24.33], [1.26, 1.54, 24.11], [9.01, 6.65, 24.33], [6.61, 9.13, 24.38], [8.66, 1.15, 24.32], [3.59, 3.98, 24.24], [1.53, 6.25, 24.33], [1.09, 9.02, 24.6], [6.24, 6.35, 24.55], [4.08, 1.16, 24.64], [9.17, 3.89, 24.7], [2.65, 2.49, 25.53], [2.45, 7.82, 25.84], [7.58, 7.69, 25.62], [7.69, 2.58, 25.63], [0.1, 5.47, 25.61], [4.98, 9.8, 25.83], [5.12, 4.84, 25.53], [0.01, 0.3, 25.59], [3.83, 6.3, 26.3], [8.95, 9.08, 26.36], [1.34, 3.97, 26.5], [6.24, 1.19, 26.67], [6.71, 4.12, 26.99], [1.53, 1.15, 26.82], [3.34, 9.3, 27.16], [8.97, 1.62, 27.16], [1.12, 6.58, 27.19], [3.98, 3.57, 26.91], [6.32, 8.47, 27.22], [7.68, 10.08, 27.64], [2.79, 5.2, 27.63], [5.39, 2.6, 28.03], [0.49, 2.58, 27.81], [3.65, 1.5, 28.8], [6.07, 1.5, 41.07], [7.2, 3.76, 41.07], [7.66, 9.79, 41.29], [8.69, 1.6, 40.29], [6.66, 10.3, 39.04], [4.57, 1.1, 39.04], [6.64, 2.63, 39.02], [8.69, 1.6, 38.01], [6.12, 1.59, 36.85], [7.16, 3.66, 36.85], [7.66, 9.79, 36.85], [8.69, 1.6, 35.76], [6.63, 10.31, 34.66], [4.6, 1.09, 34.66], [6.64, 2.63, 34.66], [8.69, 1.6, 33.63], [6.13, 1.57, 32.52], [7.17, 3.67, 32.51], [7.65, 9.75, 32.49], [8.72, 1.61, 31.39], [6.59, 0.1, 30.39], [4.69, 0.98, 30.35], [6.67, 2.62, 30.41], [8.67, 1.73, 29.44], [8.12, 5.59, 41.07], [9.25, 7.86, 41.07], [9.71, 3.65, 41.29], [0.5, 5.7, 40.29], [8.7, 4.15, 39.04], [6.62, 5.2, 39.04], [8.69, 6.72, 39.02], [0.49, 5.7, 38.01], [8.17, 5.68, 36.85], [9.2, 7.76, 36.85], [9.71, 3.65, 36.85], [0.49, 5.7, 35.76], [8.68, 4.17, 34.66], [6.64, 5.18, 34.66], [8.69, 6.72, 34.66], [0.48, 5.7, 33.54], [8.16, 5.72, 32.42], [9.2, 7.75, 32.43], [9.69, 3.7, 32.47], [0.46, 5.76, 31.22], [8.68, 4.21, 30.21], [6.64, 5.14, 30.32], [8.59, 6.78, 30.1], [0.49, 6.5, 29.01], [1.97, 3.55, 41.07], [3.11, 5.81, 41.07], [3.57, 1.6, 41.29], [4.59, 3.65, 40.29], [2.56, 2.11, 39.04], [0.48, 3.15, 39.04], [2.54, 4.67, 39.02], [4.59, 3.65, 38.01], [2.02, 3.64, 36.85], [3.06, 5.71, 36.85], [3.57, 1.6, 36.85], [4.59, 3.65, 35.76], [2.54, 2.12, 34.66], [0.5, 3.13, 34.66], [2.54, 4.68, 34.66], [4.59, 3.65, 33.49], [2.01, 3.65, 32.5], [3.04, 5.72, 32.48], [3.56, 1.6, 32.43], [4.6, 3.66, 31.23], [2.49, 2.13, 30.28], [0.58, 3.1, 30.45], [2.51, 4.65, 30.35], [7.37, 5.24, 28.33], [4.02, 7.64, 41.07], [5.16, 9.91, 41.07], [5.61, 5.7, 41.29], [6.64, 7.74, 40.29], [4.61, 6.2, 39.04], [2.52, 7.24, 39.04], [4.59, 8.77, 39.02], [6.64, 7.75, 38.01], [4.07, 7.73, 36.85], [5.11, 9.81, 36.85], [5.61, 5.7, 36.85], [6.64, 7.75, 35.76], [4.59, 6.21, 34.66], [2.55, 7.23, 34.66], [4.59, 8.77, 34.66], [6.64, 7.74, 33.53], [4.07, 7.76, 32.44], [5.1, 9.77, 32.46], [5.59, 5.71, 32.45], [6.6, 7.74, 31.19], [4.55, 6.22, 30.27], [2.57, 7.17, 30.31], [4.56, 8.73, 30.15], [6.48, 7.36, 28.84], [10.17, 9.69, 41.07], [1.06, 1.72, 41.07], [1.52, 7.75, 41.29], [2.55, 9.79, 40.29], [0.51, 8.25, 39.04], [8.67, 9.29, 39.04], [0.49, 0.58, 39.02], [2.54, 9.79, 38.01], [10.22, 9.78, 36.85], [1.01, 1.62, 36.85], [1.52, 7.75, 36.85], [2.54, 9.79, 35.76], [0.49, 8.26, 34.66], [8.69, 9.28, 34.66], [0.49, 0.58, 34.66], [2.55, 9.79, 33.53], [10.23, 9.82, 32.44], [1.01, 1.6, 32.46], [1.51, 7.76, 32.45], [2.56, 9.79, 31.21], [0.46, 8.27, 30.28], [8.73, 9.34, 30.35], [0.52, 0.57, 30.13], [2.84, 10.05, 28.84]], "largest_force_eV_per_A": 0.045}, "notes_on_the_results": {"known_limit": "Against measurements of liquid metals on crystals with a gap, this method's works of separation did worse than predicting no change. They are those of ideal, clean faces, and can be many times the measured ones, above all on diamond, SiC and nitrides. Where our DFT code holds a lanthanide's 4f shell in the core, it uses pslibrary's PAW files with an added f projector. That projector was set by agreement with VASP, so a repeat in VASP isn't wholly independent. ", "warnings": ["The slab of Lu₂O₃ carries a field, by which its levels are put 0.65 eV lower at the interface than in its middle. The values are less sure for that.", "Alone, the slab of Lu₂O₃ has states deep in its gap, as a face that isn't fully reconstructed does. Its bare levels, the dipole and the work may therefore be far from a real surface's, and so may the line-up where the crystals hardly bond.", "The joined cell has rearranged, moving an atom of O in Lu₂O₃ by 3.3 Å and an atom of Cr in Cr₃Si by 3.3 Å, and another search could end elsewhere.", "The crystals have begun to react or mix, and the values include that. These atoms have lost at least half of their shortest bonds to their own crystal, and are bonded to the other: 1 O of Lu₂O₃ (from Lu to Cr)."]}, "run_times": ["structure search with the learned potential PET-MAD and D3 (280 atoms): 1,349 s on 16 vCPUs (AMD EPYC).", "r²SCAN+rVV10 potentials and edges of a bulk crystal in our DFT code (40 atoms): 13 s on 16 vCPUs (AMD EPYC).", "HSE06 band edges of a bulk crystal in our DFT code (40 atoms): 102 s on 60 vCPUs (AMD EPYC).", "r²SCAN+rVV10 relaxation of a slab in our DFT code, 10 runs (160 to 280 atoms): 1,118 to 13,526 s each on 16 vCPUs (AMD EPYC, Intel Xeon).", "r²SCAN+rVV10 single point of a slab in our DFT code, 3 runs (280 atoms): 2,660 to 7,428 s each on 60 vCPUs (AMD EPYC, Intel Xeon).", "r²SCAN+rVV10 single point of a slab in our DFT code, 2 runs (160 atoms): 1,324 to 1,850 s each on 16 vCPUs (AMD EPYC, Intel Xeon).", "r²SCAN+rVV10 relaxation of a slab in our DFT code, 2 runs (120 atoms): 231 to 842 s each on 16 vCPUs (Intel Xeon).", "r²SCAN+rVV10 single point of a slab in our DFT code, 2 runs (120 atoms): 260 to 308 s each on 16 vCPUs (Intel Xeon)."]}